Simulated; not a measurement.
{"material": "P4/mcc NbTe₄(100) on P2/c YTaO₄(11-1)", "family": "metals on semiconductors and insulators", "design": {"substrate": "YTaO4", "film": "NbTe4", "fit": 1}, "method": "One abrupt interface between two stoichiometric slabs in vacuum, at 0 K, with the film strained to the substrate. Indices are on the axes of each space group's standard setting. Each crystal was relaxed beforehand in r²SCAN+rVV10 in VASP. The learned potential PET-MAD ranked its faces and endings, and with D3 chose the arrangement, and but for magnetic metals and some other magnets set the film's thinning and inner displacements and each slab's far face, which DFT holds as they are. r²SCAN+rVV10 in our DFT code (PAW, 480 eV, dipole correction) relaxed up to 6 Å on each side of the interface, and the same atoms of each slab alone, for up to three pairs of endings. The values are those of the pair with the highest work of separation less the cost of its two cuts, which is the potential's less what the bare slabs gain in DFT. Band edges are those of the unstrained bulk crystals in HSE06, plus any spin–orbit shift from r²SCAN in VASP, lined up by the atoms' potentials in each slab's middle, and followed to the interface along any field there.", "check_against_measurements": {"summary": "The barriers were compared with published measurements on 249 pairs, whatever face was measured and with a pair's two barriers related by its measured gap, and were 0.45 eV off for electrons and 0.53 for holes (root mean square), with the largest misses on wide gaps. Their differences between two substrates under one metal beat predicting none, though for electrons only narrowly without the gaps of over 5 eV, but those between two metals on one substrate didn't: they were 0.44 eV off against 0.38, though 70% of those measured at 0.2 eV or more had the right sign. The works were compared with those of 62 pairs, mostly from liquid drops on ceramics or glass and then raised by 28% (the median by which the solid metals' calculated surface energies exceed their liquids' measured surface tensions), and were 0.76 J/m² too high on average, most of all on nitrides, SiC and diamond, and their differences were worse than predicting none (1.04 against 0.54 J/m²). The dipole is unchecked. Where two metals' barriers were calculated to differ by 0.65 eV or more, the measured difference was typically a third of that, so a ranking of metals is the calculation's, and may not hold in real contacts. The 25 electron barriers that were calculated at 0.6 eV or less, with 1.5 eV or more for holes, were 0.5 eV too low on average. About a fifth of the library was added after this comparison: most of its magnets, ordered alloys and semimetals, every crystal of over 24 atoms, and those with Pr, Nd or a noble gas. Eleven electron barriers with those metals, seven of them Cr's, were then 0.77 eV off, or 0.43 without Cr on BN, which was 2.2 eV too low. Three more were stopped unfinished.", "properties": {"electron barrier": {"bar": "missed, with an error in a change of substrate of 0.63 eV, against a bar of 0.40 and 1.31 for predicting no change", "least_change_taken_as_resolved": "0.65 eV"}, "hole barrier": {"bar": "missed, with an error in a change of substrate of 0.80 eV, against a bar of 0.40 and 1.71 for predicting no change", "least_change_taken_as_resolved": "0.8 eV"}}, "failed": {"a barrier's change between two metals on one substrate": "an error of 0.44 eV, against a bar of 0.40 and 0.38 for predicting no change", "work of separation": "an error in a change of 1.04 J/m², against a bar of 0.45 and 0.54 for predicting no change"}}, "known_limit": "Against measurements of liquid metals on crystals with a gap, this method's works of separation did worse than predicting no change. They are those of ideal, clean faces, and can be many times the measured ones, above all on diamond, SiC and nitrides.", "warnings": ["Nothing tests how far the two crystals would react in time, or whether this interface could be grown. Other faces, endings or oxygen contents can give very different values."], "substrate": {"formula": "YTaO4", "space_group": "P2/c", "lattice_lengths_A": [5.108, 5.432, 5.293], "face": "(11-1)", "cells_in_the_ending": 1, "outer_planes_before_relaxing": "O₃, Y₂TaO at 1.0 Å, TaO at 1.3 Å, O₃ at 2.0 Å", "on_the_relaxed_bare_face": "each element's outermost atom lies at a depth of 0.0 Å for O, 1.1 Å for Ta and 1.1 Å for Y", "hse06_gap_eV": 5.63, "r2scan_rvv10_gap_without_spin_orbit_coupling_eV": 4.56, "spin_orbit_coupling_included": true, "bare_ionisation_energy_eV": 8.23, "bare_electron_affinity_eV": 2.6}, "film": {"formula": "NbTe4", "space_group": "P4/mcc", "lattice_lengths_A": [6.55, 6.55, 6.895], "face": "(100)", "cells_in_the_ending": 1, "outer_planes_before_relaxing": "Te₂, Te₂ at 1.2 Å, Nb₂ at 2.1 Å", "on_the_relaxed_bare_face": "each element's outermost atom lies at a depth of 0.0 Å for Te and 2.3 Å for Nb", "note": "The lattice lengths are the unstrained crystal's, and the bare levels the strained film's.", "bare_work_function_eV": 4.39}, "fit": "2 cells of NbTe₄(100) on 2 of YTaO₄(11-1), with [001] along [101], in 92.4 Å² and 184 atoms; the film is strained by +2.5% and −0.1% in the plane and −0.2% along its normal", "values": {"electron_barrier_eV": 1.92, "hole_barrier_eV": 3.71, "work_of_separation_J_per_m2": 0.34, "shortest_distance_across_A": 3.01, "interface_dipole_eV": -0.13}, "standard_errors": {}, "definitions": {"electron_barrier_eV": "The substrate's conduction edge less the Fermi level.", "hole_barrier_eV": "The Fermi level less the substrate's valence edge.", "work_of_separation_J_per_m2": "The energy to part the interface into two relaxed slabs, with the film still strained.", "shortest_distance_across_A": "The shortest distance between an atom of the substrate and one of the film.", "interface_dipole_eV": "How far joining raises the film's levels against the substrate's, from where a common vacuum level puts them."}, "search": ["the learned potential PET-MAD, with D3's dispersion, relaxed 32 placings, and has a work of separation of 0.40 J/m² for this one", "YTaO₄ ends, before relaxing and in one cell of its face, in O₃, Y₂TaO at 1.0 Å, TaO at 1.3 Å, O₃ at 2.0 Å", "NbTe₄ ends, before relaxing and in one cell of its face, in Te₂, Te₂ at 1.2 Å, Nb₂ at 2.1 Å"], "other_endings": [], "bonding": "shortest distance across 3.01 Å (Te–O, the film's atom first); contacts within 1.17 times their covalent radii and 0.7 Å of both atoms' shortest: Te–Y 2.2 per nm² at 3.34–3.68 Å", "structure": {"cell_A": [[6.925, 0.0, 0.0], [-0.277, 13.349, 0.0], [0.0, 0.0, 44.8]], "symbols": "O O O O Ta Y Y Ta O O O O O O O O Ta Y Y Ta O O O O O O O O Ta Y Y Ta O O O O O O O O Ta Y Y Ta O O O O O O O O Ta Y Y Ta O O O O O O O O Ta Y Y Ta O O O O O O O O Ta Y Y Ta O O O O O O O O Ta Y Y Ta O O O O O O O O Ta Y Y Ta O O O O O O O O Ta Y Y Ta O O O O O O O O Ta Y Y Ta O O O O O O O O Ta Y Y Ta O O O O Te Te Te Te Nb Nb Te Te Te Te Te Te Te Te Nb Nb Te Te Te Te Te Te Te Te Nb Nb Te Te Te Te Te Te Te Te Nb Nb Te Te Te Te", "substrate_atoms": 144, "positions_from_the_learned_potential_A": [[0.92, 4.75, 6.91], [4.75, 5.14, 7.32], [6.84, 0.86, 7.21], [2.74, 1.31, 7.64], [6.52, 4.1, 8.03], [4.83, 0.47, 8.05], [3.0, 3.63, 8.11], [1.3, 0.18, 8.16], [5.1, 2.73, 8.02], [0.91, 3.15, 8.99], [6.47, 5.69, 9.08], [2.85, 5.72, 9.13], [1.21, 0.61, 10.12], [4.78, 0.8, 10.3], [3.31, 3.15, 10.33], [6.01, 3.63, 10.98], [2.84, 6.23, 11.03], [1.19, 2.7, 11.17], [6.3, 5.94, 11.3], [4.66, 2.43, 11.4], [1.48, 5.03, 11.46], [4.21, 5.48, 12.07], [6.34, 1.23, 12.13], [2.94, 1.34, 12.29], [4.54, 2.9, 13.32], [1.14, 3.02, 13.48], [6.59, 5.44, 13.54], [2.41, 5.88, 14.16], [2.84, 1.82, 14.21], [4.5, 4.99, 14.33], [6.3, 1.51, 14.44], [1.04, 4.67, 14.56], [1.47, 0.62, 14.61], [4.21, 1.06, 15.23], [2.74, 3.48, 15.29], [6.27, 3.6, 15.45], [0.94, 5.16, 16.48], [4.46, 5.27, 16.64], [6.59, 1.02, 16.7], [2.41, 1.46, 17.32], [6.16, 4.08, 17.37], [4.5, 0.57, 17.49], [2.7, 3.76, 17.59], [1.04, 0.25, 17.72], [4.79, 2.87, 17.76], [0.61, 3.31, 18.38], [6.06, 5.74, 18.45], [2.66, 5.85, 18.61], [0.94, 0.74, 19.63], [4.47, 0.86, 19.8], [3.01, 3.3, 19.87], [5.74, 3.73, 20.48], [2.55, 6.33, 20.52], [0.91, 2.82, 20.6], [6.01, 6.06, 20.74], [4.38, 2.53, 20.89], [1.2, 5.13, 20.96], [3.9, 5.61, 21.61], [6.04, 1.29, 21.63], [2.68, 1.48, 21.78], [4.36, 3.02, 22.82], [0.76, 3.06, 22.84], [6.31, 5.61, 22.94], [2.09, 6.03, 23.92], [2.6, 1.92, 23.72], [4.22, 5.13, 23.81], [5.99, 1.61, 23.89], [0.69, 4.65, 23.88], [1.18, 0.77, 24.22], [3.94, 1.22, 24.74], [2.46, 3.62, 24.61], [6.29, 3.99, 25.01], [4.24, 11.43, 6.91], [1.15, 11.81, 7.32], [3.24, 7.53, 7.21], [6.06, 7.99, 7.64], [2.91, 10.78, 8.03], [1.23, 7.15, 8.05], [6.32, 10.3, 8.11], [4.62, 6.85, 8.16], [1.5, 9.41, 8.02], [4.23, 9.83, 8.99], [2.87, 12.36, 9.08], [6.18, 12.39, 9.13], [4.53, 7.28, 10.12], [1.18, 7.47, 10.3], [6.63, 9.83, 10.33], [2.41, 10.31, 10.98], [6.16, 12.91, 11.03], [4.52, 9.38, 11.17], [2.7, 12.62, 11.3], [1.06, 9.1, 11.4], [4.8, 11.71, 11.46], [0.61, 12.15, 12.07], [2.74, 7.9, 12.13], [6.27, 8.02, 12.29], [0.94, 9.58, 13.32], [4.46, 9.69, 13.48], [2.99, 12.11, 13.54], [5.73, 12.56, 14.16], [6.16, 8.5, 14.21], [0.9, 11.66, 14.33], [2.7, 8.18, 14.44], [4.36, 11.35, 14.56], [4.79, 7.29, 14.61], [0.61, 7.73, 15.23], [6.06, 10.16, 15.29], [2.66, 10.27, 15.45], [4.26, 11.83, 16.48], [0.86, 11.95, 16.64], [2.99, 7.69, 16.7], [5.73, 8.14, 17.32], [2.56, 10.75, 17.37], [0.9, 7.24, 17.49], [6.03, 10.44, 17.59], [4.36, 6.93, 17.72], [1.19, 9.54, 17.76], [3.93, 9.99, 18.38], [2.46, 12.41, 18.45], [5.99, 12.52, 18.61], [4.26, 7.41, 19.63], [0.86, 7.53, 19.81], [6.33, 9.96, 19.88], [2.13, 10.4, 20.48], [5.87, 13.0, 20.52], [4.23, 9.49, 20.62], [2.41, 12.73, 20.73], [0.76, 9.2, 20.9], [4.52, 11.8, 20.96], [0.3, 12.27, 21.59], [2.43, 7.95, 21.63], [5.99, 8.17, 21.81], [0.76, 9.7, 22.83], [4.04, 9.74, 22.89], [2.7, 12.3, 22.9], [5.43, 12.72, 23.86], [5.9, 8.62, 23.75], [0.63, 11.82, 23.81], [2.37, 8.24, 23.88], [4.01, 11.38, 23.88], [4.5, 7.43, 24.26], [0.33, 7.94, 24.78], [5.76, 10.33, 24.63], [2.69, 10.88, 25.07], [3.21, 0.38, 37.89], [6.52, 8.29, 37.89], [3.05, 9.76, 36.8], [6.4, 12.28, 36.81], [1.33, 7.68, 35.68], [4.8, 7.68, 35.68], [2.94, 12.18, 34.84], [6.52, 9.84, 34.84], [3.06, 8.71, 33.59], [6.39, 13.31, 33.59], [2.97, 13.32, 31.59], [6.49, 8.71, 31.56], [3.02, 10.02, 30.35], [6.45, 12.02, 30.35], [1.31, 7.91, 29.38], [4.75, 7.91, 29.36], [2.98, 12.09, 28.38], [6.48, 10.0, 28.34], [3.0, 8.55, 27.15], [6.69, 0.21, 27.17], [3.07, 7.06, 37.89], [6.66, 1.62, 37.89], [3.19, 3.08, 36.8], [6.54, 5.61, 36.81], [1.47, 1.0, 35.68], [4.94, 1.0, 35.68], [3.07, 5.51, 34.84], [6.66, 3.16, 34.84], [3.2, 2.03, 33.59], [6.52, 6.64, 33.59], [3.04, 6.8, 31.41], [6.71, 1.9, 31.46], [3.23, 3.07, 29.96], [6.49, 5.65, 29.88], [1.51, 0.82, 29.42], [5.0, 0.82, 29.42], [3.04, 5.97, 28.09], [6.73, 2.78, 28.19], [3.28, 1.98, 27.45], [6.52, 6.79, 27.36]], "relaxed_positions_A": [[0.92, 4.75, 6.91], [4.75, 5.14, 7.32], [6.84, 0.86, 7.21], [2.74, 1.31, 7.64], [6.52, 4.1, 8.03], [4.83, 0.47, 8.05], [3.0, 3.63, 8.11], [1.3, 0.18, 8.16], [5.1, 2.73, 8.02], [0.91, 3.15, 8.99], [6.47, 5.69, 9.08], [2.85, 5.72, 9.13], [1.21, 0.61, 10.12], [4.78, 0.8, 10.3], [3.31, 3.15, 10.33], [6.01, 3.63, 10.98], [2.84, 6.23, 11.03], [1.19, 2.7, 11.17], [6.3, 5.94, 11.3], [4.66, 2.43, 11.4], [1.48, 5.03, 11.46], [4.21, 5.48, 12.07], [6.34, 1.23, 12.13], [2.94, 1.34, 12.29], [4.54, 2.9, 13.32], [1.14, 3.02, 13.48], [6.59, 5.44, 13.54], [2.41, 5.88, 14.16], [2.84, 1.82, 14.21], [4.5, 4.99, 14.33], [6.3, 1.51, 14.44], [1.04, 4.67, 14.56], [1.47, 0.62, 14.61], [4.21, 1.06, 15.23], [2.74, 3.48, 15.29], [6.27, 3.6, 15.45], [0.94, 5.16, 16.48], [4.46, 5.27, 16.64], [6.59, 1.02, 16.7], [2.41, 1.46, 17.32], [6.16, 4.08, 17.37], [4.5, 0.57, 17.49], [2.7, 3.76, 17.59], [1.04, 0.25, 17.72], [4.79, 2.87, 17.76], [0.61, 3.31, 18.38], [6.06, 5.74, 18.45], [2.66, 5.85, 18.61], [0.94, 0.74, 19.63], [4.47, 0.86, 19.8], [3.01, 3.3, 19.86], [5.73, 3.73, 20.47], [2.55, 6.33, 20.53], [0.91, 2.82, 20.61], [6.01, 6.06, 20.75], [4.37, 2.53, 20.89], [1.2, 5.13, 20.96], [3.9, 5.61, 21.61], [6.03, 1.3, 21.63], [2.67, 1.49, 21.77], [4.35, 3.03, 22.81], [0.75, 3.08, 22.84], [6.3, 5.61, 22.93], [2.09, 6.04, 23.91], [2.6, 1.94, 23.72], [4.22, 5.14, 23.84], [5.99, 1.63, 23.91], [0.69, 4.66, 23.89], [1.17, 0.79, 24.21], [3.94, 1.19, 24.7], [2.45, 3.62, 24.61], [6.26, 4.01, 24.99], [4.24, 11.43, 6.91], [1.15, 11.81, 7.32], [3.24, 7.53, 7.21], [6.06, 7.99, 7.64], [2.91, 10.78, 8.03], [1.23, 7.15, 8.05], [6.32, 10.3, 8.11], [4.62, 6.85, 8.16], [1.5, 9.41, 8.02], [4.23, 9.83, 8.99], [2.87, 12.36, 9.08], [6.18, 12.39, 9.13], [4.53, 7.28, 10.12], [1.18, 7.47, 10.3], [6.63, 9.83, 10.33], [2.41, 10.31, 10.98], [6.16, 12.91, 11.03], [4.52, 9.38, 11.17], [2.7, 12.62, 11.3], [1.06, 9.1, 11.4], [4.8, 11.71, 11.46], [0.61, 12.15, 12.07], [2.74, 7.9, 12.13], [6.27, 8.02, 12.29], [0.94, 9.58, 13.32], [4.46, 9.69, 13.48], [2.99, 12.11, 13.54], [5.73, 12.56, 14.16], [6.16, 8.5, 14.21], [0.9, 11.66, 14.33], [2.7, 8.18, 14.44], [4.36, 11.35, 14.56], [4.79, 7.29, 14.61], [0.61, 7.73, 15.23], [6.06, 10.16, 15.29], [2.66, 10.27, 15.45], [4.26, 11.83, 16.48], [0.86, 11.95, 16.64], [2.99, 7.69, 16.7], [5.73, 8.14, 17.32], [2.56, 10.75, 17.37], [0.9, 7.24, 17.49], [6.03, 10.44, 17.59], [4.36, 6.93, 17.72], [1.19, 9.54, 17.76], [3.93, 9.99, 18.38], [2.46, 12.41, 18.45], [5.99, 12.52, 18.61], [4.26, 7.41, 19.63], [0.86, 7.54, 19.81], [6.33, 9.96, 19.87], [2.13, 10.39, 20.47], [5.87, 13.01, 20.53], [4.23, 9.49, 20.63], [2.41, 12.73, 20.73], [0.76, 9.2, 20.91], [4.52, 11.8, 20.96], [0.3, 12.27, 21.59], [2.42, 7.96, 21.63], [5.99, 8.17, 21.8], [0.75, 9.71, 22.83], [4.03, 9.75, 22.88], [2.69, 12.29, 22.88], [5.43, 12.73, 23.84], [5.9, 8.63, 23.75], [0.64, 11.83, 23.84], [2.37, 8.27, 23.91], [4.01, 11.39, 23.88], [4.49, 7.44, 24.23], [0.32, 7.92, 24.75], [5.75, 10.32, 24.62], [2.66, 10.88, 25.05], [3.23, 0.34, 37.97], [6.55, 8.25, 37.97], [3.07, 9.71, 36.88], [6.43, 12.24, 36.88], [1.36, 7.63, 35.76], [4.82, 7.63, 35.76], [2.96, 12.14, 34.92], [6.54, 9.8, 34.92], [3.08, 8.66, 33.66], [6.41, 13.27, 33.66], [2.97, 13.33, 31.6], [6.52, 8.6, 31.57], [3.05, 9.98, 30.47], [6.44, 11.96, 30.48], [1.51, 7.82, 29.43], [4.61, 7.82, 29.43], [2.98, 12.1, 28.54], [6.51, 9.87, 28.52], [3.04, 8.51, 27.17], [6.69, 0.11, 27.19], [3.09, 7.01, 37.97], [6.68, 1.58, 37.97], [3.21, 3.04, 36.88], [6.56, 5.56, 36.88], [1.5, 0.96, 35.76], [4.96, 0.96, 35.76], [3.1, 5.46, 34.92], [6.68, 3.12, 34.92], [3.22, 1.99, 33.66], [6.55, 6.6, 33.66], [3.07, 6.71, 31.53], [6.71, 1.91, 31.57], [3.22, 3.01, 30.01], [6.53, 5.59, 29.92], [1.33, 0.79, 29.48], [5.16, 0.79, 29.48], [3.07, 5.87, 28.03], [6.71, 2.75, 28.11], [3.26, 1.85, 27.56], [6.54, 6.81, 27.48]], "largest_force_eV_per_A": 0.096}, "run_times": ["structure search with the learned potential PET-MAD and D3 (184 atoms): 351 s on 16 vCPUs (AMD EPYC).", "r²SCAN+rVV10 potentials and edges of a bulk crystal in our DFT code (12 atoms): 4 s on 16 vCPUs (AMD EPYC).", "HSE06 band edges of a bulk crystal in our DFT code (12 atoms): 12 s on 16 vCPUs (AMD EPYC).", "r²SCAN+rVV10 relaxation of a slab in our DFT code, 3 runs (40 to 184 atoms): 120 to 1,203 s each on 16 vCPUs (Intel Xeon).", "r²SCAN+rVV10 single point of a slab in our DFT code (184 atoms): 361 s on 60 vCPUs (AMD EPYC).", "r²SCAN+rVV10 single point of a slab in our DFT code, 2 runs (40 to 144 atoms): 107 to 287 s each on 16 vCPUs (Intel Xeon)."]}